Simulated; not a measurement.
{"film": "amorphous InGaZnO₄ of low density (4.75 g/cm³)", "defect": "one Cl in place of an O", "series": "Cl atoms in place of O in amorphous InGaZnO₄ of low density (4.75 g/cm³), from site to site", "method": "Plane-wave PAW DFT in our DFT code, at the one k-point (¼, ¼, ¼) and at the film's own fixed lattice. r²SCAN found the structures, with the middle of a smooth cutoff at 330 eV in the searches and then at 540 eV. HSE06, DD-PBE0 and HISS are single points at those structures, at 510 eV. DD-PBE0 has 1/ε∞ = 0.337 of exact exchange, by the film's calculated ε∞, and HISS is a double range-separated hybrid. An even number of electrons was relaxed without spin, and then tested for a lower magnetic state in r²SCAN, but not in the hybrids. \"HSE06, relaxed\" is no single point, but has each structure converged again in HSE06. At each charge DFT relaxed starting structures about the site. Where a first round of those gave a form of the wanted sort, with an even number of electrons, a learned potential proposed more. The lowest form of that sort was taken, which needn't be the lowest in the cell. Where hops were searched, it then settled, step by step, into any lower minimum that it reaches with its charge kept, either over less than 0.2 eV or, if that minimum is no hop away, by a way no higher than its lowest hop. The film wasn't annealed about it. At +1 it's the ion Cl⁻ at the chosen O's site, or within 2.5 Å of it. At −1, r²SCAN searched for a form that traps two further electrons on metals, of which one lies within 4.2 Å of that site or of the ion. Where there is none, or the level (+1/−1) lies over the conduction edge, it's a shallow donor as far as this search shows, and any such trap is at most metastable. Its starts had the ion at or beside its site, so that form and level are for an ion that has had no time to diffuse away. Parting into a neutral vacancy and a distant ion is often lower, and is estimated apart, where both were calculated. That adds the vacancy's formation energy to that of the added ion that is its cell's lowest in r²SCAN, with no interaction or barrier. Charge 0 wasn't searched, since all three traps of one electron that we tested gave it to the band in a larger cell. A hop moves the defect by over 1.5 Å, or changes which anions are bonded to each other. It keeps its charge all the way, and in r²SCAN has a barrier back of at least 0.15 eV. Ways on which the charge leaves for a band weren't aimed at, and don't count. A move of under 2.5 Å counts only if the ion both loses a metal and gains one. Changing places with an O was hardly searched. A hop may only cross the void that it's in, and leaving that can take several times as much, so the lowest doesn't show how mobile it is. Its hops were aimed at places between the film's atoms. Most leave its own site vacant, though an O may move in. Those by way of a second vacancy, which may be far lower, weren't searched. A hop's barrier is r²SCAN's highest saddle over the start, with no zero-point energy or correction for images. Where it has several, those within 0.1 eV of that one were tested too, and some lower ones, as where its prefactor is large. Its rate adds the waiting time over any of them that lengthens the wait by a quarter or more in some method. An untested one may still be the slowest. A rate is along that one way, and counts no time in any minimum but the start. A hop's end may fall further. A single hop may be undone, so these aren't the activation energies of diffusion. Climbing-image nudged elastic bands (NEBs) ran towards the likeliest neighbouring minima. A saddle was sought at each hump, and any that converged was relaxed down both sides, until saddles, or NEBs with no hump, joined the two ends, or a few rounds had run. The lowest hops found are given, with each sort of end in turn. Rates are from harmonic transition-state theory with quantum modes and no thermal expansion, times Skodje and Truhlar's tunnelling factor for a parabolic barrier. A prefactor is one saddle's rate divided by exp(−barrier/kT), so it includes the zero-point energy, which the barrier leaves out. Every method's rate has r²SCAN's prefactor, in which any other mode within 15 cm⁻¹ of zero counts as 15. The modes are the whole cell's, at the lower cutoff. Structures and charges are r²SCAN's. A way that was still unjoined after a few rounds of NEBs was dropped, unless those put it under every joined hop, in which case more were run. In, Ga and Zn count as bonded to O, F or N within 2.65, 2.35 and 2.5 Å, and to Cl within 0.35 more. Two anions are bonded within 2.1 Å, or 2.3 with Cl. A metal's count of O leaves out an added O₂. Its bond to O is broken or made if it passes that length by 0.15 Å on both sides.", "film's_making": "The film is modelled by 8 cubic, periodic and stoichiometric cells of 168 atoms, with no surface and no hydrogen of their own. A learned potential cooled each from a melt, at 10 K/ps from 1,900 to 700 K, in a swollen box that it then released, which left it less dense, with wider voids. r²SCAN relaxed the cells to zero pressure, though a cube keeps a shear stress of about 1 GPa, and aged them: it put a vacancy (neutral, and +2) or a proton at each O, or a hydride beside each metal atom, relaxed, undid that and relaxed again, and kept any form that was over 0.04 eV lower with no O–O or metal–metal bond. A wider search can still find lower ones. A sputtered or ALD film isn't made so, and its structure may differ.", "known_errors": "At 14 sites of seven such defects in two compositions, r²SCAN's search was repeated with about twice the starts and paths. Two, of F and Cl in an O's place, found lower starts and hadn't ended. Of the others' 14 lowest barriers, eight stayed within 0.05 eV, and six fell, by 3 to 23%, so a lower hop is often missed. Converged again in cells four times as large, in r²SCAN at the lower cutoff, 13 barriers moved by 0.06 eV (root mean square; 4% of their mean), and one of them by about 20%. Another, which moves 26 atoms, didn't converge there. At the same structures, 94 r²SCAN barriers, none of them O₂'s, differed in VASP by 0.05 eV (root mean square; 4% of their mean), and the oxide ion's by 9%. Against the RPA at the same structures, 131 barriers of F, Cl, N₂ and the oxide ion differed by 8% in r²SCAN, 4% in HSE06, 5% in DD-PBE0 and 14% in HISS (root mean squares, over their mean of 1.3 eV). These defects' prefactors weren't tested, and nor was the harmonic approximation.", "lab_check": "We know of no measured barrier or rate that is surely this defect's, so these values are unchecked.", "cell": {"atoms": "In24 Ga24 Zn24 O96", "side_Å": 13.74, "film's_density_g/cm³": 4.75}, "site": "cell 7, site 148 (InGaZn), an O that was chosen at random, apart from its cell's others", "charges": [{"charge": "+1", "start": {"it_is": "a chloride ion", "its_anions": [{"atom": "Cl", "its_metals_(and_how_many_O_each_has)": "Ga at 2.28 Å (3 O), In at 2.55 Å (4 O), Zn at 2.72 Å (3 O)", "Bader_charge_e": -0.59}]}, "search": "18 relaxations at neighbouring places, 7 NEBs and 11 saddles, some of which may be the same", "hops": [{"hop": "Cl moves to another place", "its_move_Å": 1.71, "its_metals": {"kept": "In", "lost": "GaZn", "gained": "In"}, "from_its_site_at_the_start_and_the_end_Å": [0.7, 2.3], "an_O_ends_within_1_Å_of_where_it_was": false, "saddles_on_the_way": 2, "at_the_highest": "a rearrangement on the way", "film's_change": {"furthest_move": "O by 2.25 Å", "move_over_0.5_Å": "3 O, 1 Cl, 2 Zn and 1 In", "bonds_broken": "1 Ga–O and 2 Zn–O", "bonds_made": "1 In–O, 1 Ga–O and 1 Zn–O"}, "saddle": {"its_unstable_mode_moves_most": "O", "its_anions": [{"atom": "Cl", "its_metals_(and_how_many_O_each_has)": "In at 2.50 Å (4 O)", "Bader_charge_e": -0.63}], "moving_O's_metals": "Ga at 1.93 Å (4 O), Ga at 1.94 Å (4 O), Zn at 2.00 Å (4 O)", "atoms_within_3.5_Å_of_the_moving_O_xyz": "O 0.00 0.00 0.00; Ga -1.68 0.31 -0.88; Ga 0.02 -1.87 -0.51; Zn 1.73 0.99 0.21; O -1.81 -1.62 -0.73; Zn -1.30 -0.39 2.25; O 1.21 -2.01 -1.86; O 3.12 -0.29 0.01; Cl -0.37 2.84 -1.25; O -0.79 1.33 2.75; In 1.30 1.60 -2.62; O 1.95 2.11 1.71; O -3.19 1.05 -0.16; O -0.25 -1.86 2.81", "imaginary_wavenumber_cm⁻¹": 62}, "end": {"it_is": "a chloride ion", "its_anions": [{"atom": "Cl", "its_metals_(and_how_many_O_each_has)": "In at 2.61 Å (5 O), In at 2.72 Å (4 O)", "Bader_charge_e": -0.65}]}, "end_over_the_start_eV": {"r²SCAN": 0.29, "HSE06": 0.19, "DD-PBE0": 0.26, "HISS": 0.27, "HSE06, relaxed": 0.18}, "barrier_eV": {"r²SCAN": 0.48, "HSE06": 0.38, "DD-PBE0": 0.46, "HISS": 0.48, "HSE06, relaxed": 0.37}, "barrier's_range_across_methods": {"eV": 0.11, "percent_of_their_mean": 24}, "zero-point_change_eV": -0.03, "other_saddles_that_slow_it": [{"over_r²SCAN's_highest_eV": {"r²SCAN": -0.16, "HSE06": -0.13, "DD-PBE0": -0.17, "HISS": -0.15}, "imaginary_wavenumber_cm⁻¹": 85, "zero-point_change_eV": -0.02, "prefactor_THz": {"100 °C": 5.5, "250 °C": 5.3, "400 °C": 5.2}}], "rates": {"100 °C": {"prefactor_THz": 230.0, "log10_of_the_rate_per_second": {"r²SCAN": 7.8, "HSE06": 9.0, "DD-PBE0": 8.1, "HISS": 7.8, "HSE06, relaxed": 9.1}, "range_in_decades": 1.3}, "250 °C": {"prefactor_THz": 230.0, "log10_of_the_rate_per_second": {"r²SCAN": 9.4, "HSE06": 10.1, "DD-PBE0": 9.6, "HISS": 9.3, "HSE06, relaxed": 10.2}, "range_in_decades": 0.9}, "400 °C": {"prefactor_THz": 230.0, "log10_of_the_rate_per_second": {"r²SCAN": 10.2, "HSE06": 10.7, "DD-PBE0": 10.4, "HISS": 10.1, "HSE06, relaxed": 10.8}, "range_in_decades": 0.7}}, "notes": ["Its rates count the other saddle given too, while the barrier and the prefactor beside them are those of r²SCAN's highest alone. A height over it is from single points at both saddles, as the search left them, with spin tested only at a narrow gap. Relaxed HSE06 takes HSE06's."]}]}], "note_on_the_runs": "A run of rough relaxations has up to four, with the time of all and the steps of the longest.", "run_times": ["rough r²SCAN relaxations of a search, in our DFT code, 5 runs (168 atoms): 693 to 1,585 s each on 4 vCPUs (AMD EPYC).", "rough r²SCAN bands, with their saddles and descents, in our DFT code, 7 runs (168 atoms): 800 to 6,342 s each on 4 vCPUs (AMD EPYC, Intel Xeon).", "r²SCAN saddle search and single point, in our DFT code (168 atoms): 786 s on 8 vCPUs (Intel Xeon).", "single points in HSE06, DD-PBE0, HISS, with the search for lower states, in our DFT code, 2 runs (168 atoms): 47 to 63 s each on one H100.", "HSE06 saddle search and single point, in our DFT code (168 atoms): 43 s on one H100.", "r²SCAN relaxation and single point, in our DFT code (168 atoms): 345 s on 8 vCPUs (AMD EPYC).", "HSE06 relaxation and single point, in our DFT code (168 atoms): 51 s on one H100.", "the whole cell's rough r²SCAN force constants, by finite differences, in our DFT code, 3 runs (168 atoms): 203 to 232 s each on one H100.", "single points in r²SCAN, HSE06, DD-PBE0, HISS, with the search for lower states, in our DFT code, 2 runs (168 atoms): 49 to 70 s each on one H100."]}